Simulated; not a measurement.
{"formula": "Sc3Mg2In", "space_group": "P-3m1", "property": "magnetic ordering temperature, exchange couplings and magnons", "method": {"name": "r²SCAN linear response, with a classical Monte Carlo", "program": "The DFT code and UppASD 6.0.2"}, "notes": ["The spins are turned slightly, with all the electrons free to relax, and the energy is mapped on E = −Σ J e·e over pairs of unit vectors, so a positive J favours parallel spins.", "The model leaves out anisotropy, which can hold a collinear order against a small gain.", "The Curie–Weiss temperature is much rougher than an ordering temperature, and can have the wrong sign where couplings compete.", "A coupling's neighbours are the number of such pairs that an atom of its first site has, on average.", "An element's sites are numbered as they come in the structure."], "caution": "Some of these results are doubtful; see the notes after them.", "structure": {"cell": {"a": 5.041, "c": 6.185}, "sites": [["Sc", "1a", 0, 0, 0], ["Sc", "2d", "1/3", "2/3", 0.3343], ["Mg", "2d", "1/3", "2/3", 0.8443], ["In", "1b", 0, 0, 0.5]], "relaxed_in": "r²SCAN", "starting_structure": "a guess, made by putting other elements into another crystal's structure, and relaxing or resizing it with learned potentials"}, "values": {"neel_temperature_K": null, "mean_field_temperature_K": null, "curie_weiss_temperature_K": 24, "model_keeps_the_order": false, "magnon_bandwidth_meV": null, "mean_spins_with_what_they_induce_μB": {"Sc1": 0.21, "Sc2": 0.34}, "chief_couplings": [{"pair": "Sc2–Sc2", "distance_Å": 3.56, "neighbours": 1, "spins": "opposed", "J_meV": 6.19}, {"pair": "Sc2–Sc2", "distance_Å": 3.56, "neighbours": 2, "spins": "parallel", "J_meV": 4.02}, {"pair": "Sc2–Sc2", "distance_Å": 5.04, "neighbours": 2, "spins": "parallel", "J_meV": -1.5}, {"pair": "Sc2–Sc2", "distance_Å": 5.04, "neighbours": 4, "spins": "opposed", "J_meV": -0.89}, {"pair": "Sc2–Sc2", "distance_Å": 5.06, "neighbours": 3, "spins": "67% opposed", "J_meV": -2.86}, {"pair": "Sc2–Sc2", "distance_Å": 6.18, "neighbours": 3, "spins": "opposed", "J_meV": -0.99}, {"pair": "Sc2–Sc2", "distance_Å": 6.18, "neighbours": 2, "spins": "opposed", "J_meV": -0.54}, {"pair": "Sc1–Sc2", "distance_Å": 3.57, "neighbours": 2, "spins": "opposed", "J_meV": 3.06}, {"pair": "Sc1–Sc2", "distance_Å": 3.57, "neighbours": 4, "spins": "parallel", "J_meV": 1.54}, {"pair": "Sc1–Sc2", "distance_Å": 5.04, "neighbours": 2, "spins": "parallel", "J_meV": -0.93}, {"pair": "Sc1–Sc2", "distance_Å": 5.04, "neighbours": 4, "spins": "opposed", "J_meV": -0.65}, {"pair": "Sc1–Sc1", "distance_Å": 5.04, "neighbours": 6, "spins": "67% opposed", "J_meV": -1.16}]}, "ground_state": {"method": "r²SCAN", "program": "dft", "energy_above_hull_meV_per_atom": 6, "magnetic_order": "antiferromagnetic", "kind_of_order_is_decided_in_this_method": false}, "notes_on_the_results": {"notes": ["No d or f shell in it has a moment of over 0.25 μB, so the model takes the atoms with the largest moments for its spins. Such moments needn't act as rigid spins, so its temperatures may be far off.", "In this calculation it is a metal.", "All of one atom's couplings add up to: Sc1 +5.88, Sc2 +10.7 meV. In such a sum each counts as positive where it favours this order. The model fades them out between 12 and 24 Å, and each sum is of the faded ones, though the chief couplings are given whole. Couplings that aren't listed change these sums markedly. Pairs that the crystal's symmetry relates have different couplings in this order, which no Heisenberg model on a rigid lattice would give. One cause may be that the order strains the cell, so that the pairs' lengths differ from those listed by up to 0.04 Å. The couplings are therefore averaged, and then add up to: Sc1 +11.1, Sc2 +16.9 meV. In the model, parallel spins lie 4.2 meV per spin above this order, with the structure held.", "This order isn't quite stable in the model, but cooling it in UppASD finds nothing that is lower by a thousandth of its energy. That is for the averaged couplings. With those that were calculated, a small turn lowers this order's energy markedly, so a canted state or another order may lie lower.", "In a classical Monte Carlo (UppASD) it orders at 29 K, against 62 K in mean field. In one direction the order has next to no stiffness, so the Monte Carlo's figure depends much on the shape of the sample that was simulated, and isn't given as a value.", "Magnons, by UppASD's linear spin-wave theory without anisotropy: their band is 221 meV wide, and long waves travel at 24 km/s in the fastest direction. The long waves' speed in the slowest direction couldn't be settled. The higher magnons would be broadened by the electrons' spin flips. The model holds these small moments at a fixed size, so its magnons may be far off.", "Since the couplings that were calculated leave this order far from stable, neither its ordering temperatures nor its magnons count as values.", "The response is on a k-mesh of 360 points, with a smearing of 0.1 eV.", "A metal's distant couplings converge slowly. In our test on 142 metals of up to 16 atoms, by the force theorem, a k-mesh 1.5 times as fine, with the couplings faded out by 36 Å, changed the mean-field temperature by a median 1%. It changed those stiffnesses and magnon speeds that we would give as values by a median 3%, and one in ten by over 14%, and it reversed the order's stability against small turns in 9 of the metals.", "The remaining notes are on the crystal's structure and ground state.", "Learned potentials relaxed some other structures of this formula and put them higher, and DFT didn't calculate them, so one may still be lower.", "The magnetic order is undecided, since the lowest states are too close to rank with confidence. DFT often gives a metal weak moments that the real one lacks, so this one's may not be real.", "In its magnetic order, a distortion strains the crystal by up to 1.1%, which is averaged out in the structure that is given."]}, "run_times": {"this_property": ["r²SCAN single point (12 atoms, 60 k-points, spin-polarised, light settings): 16 s on 4 vCPUs (AMD EPYC).", "r²SCAN single point with exchange couplings (12 atoms, 360 k-points, spin-polarised): 17 min on 60 vCPUs (Intel Xeon).", "UppASD, classical Heisenberg Monte Carlo temperature scan with the model's ground state and spin waves (6 spins and 3,856 couplings per cell, supercells of some thousands of spins): 8.2 min on 4 vCPUs (AMD EPYC).", "Together these used 17 vCPU-hours."]}}